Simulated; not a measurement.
{"formula": "Fe5Ga", "space_group": "C2/m", "property": "plasma frequency and Fermi velocity", "method": {"name": "r²SCAN", "program": "The DFT code and BoltzTraP2 26.3.1", "known_error": "In our tests on 28 metals, its plasma frequencies missed the measured ones by 13% in the median and were mostly too high, most of all in the magnets Fe and FeSn, at 1.7 and 2.6 times the measured."}, "notes": ["BoltzTraP2 interpolated the bands from 2248 irreducible k-points. The sums over the Fermi surface are at 300 K, without spin–orbit coupling. The plasma frequency is Drude's, unscreened. All electrons are taken to have one mean free path λ, which isn't calculated. Correlations that make electrons heavier are left out.", "These are the figures of the magnetic order that is given, and can change much with that order.", "The remaining notes are on the crystal's structure and ground state.", "r²SCAN can give a metal moments that are too large, or that the real one lacks, and can choose the wrong order."], "values": {"plasma_frequency_eV": 5.65, "rms_fermi_velocity_1e5_m_per_s": 5.63, "resistivity_times_mean_free_path_1e-16_ohm_m2": 9.95, "lowest_plasma_frequency_eV": 5.29, "highest_plasma_frequency_eV": 5.88, "resistivity_times_mean_free_path_along_best_axis_1e-16_ohm_m2": 9.33, "resistivity_times_mean_free_path_along_worst_axis_1e-16_ohm_m2": 11.1, "spin_polarisation_of_current_percent": 63}, "structure": {"cell": {"a": 8.651, "b": 4.078, "c": 5.019, "beta": 125.85}, "sites": [["Fe", "2a", 0, 0, 0], ["Fe", "4i", 0.3284, 0, 0.1534], ["Fe", "4i", 0.3388, 0, 0.6638], ["Ga", "2c", 0, 0, 0.5]], "relaxed_in": "r²SCAN", "starting_structure": "a guess, made by putting other elements into another crystal's structure, and relaxing or resizing it with learned potentials"}, "ground_state": {"method": "r²SCAN", "program": "dft", "energy_above_hull_meV_per_atom": 0, "magnetic_order": "ferromagnetic"}, "notes_on_the_results": {"notes": ["The plasma frequency is 5.88 eV at 21° from the normal to the bc plane, 5.77 along b and 5.29 at 14° from [10−1], with a root mean square of 5.65.", "The resistivity times λ is 9.33 × 10⁻¹⁶ Ω m² at 24° from the normal to the bc plane, 9.62 along b and 11.1 at 11° from [10−1], with a harmonic mean of 9.95.", "The mean plasma frequency is 5.10 eV for the majority spin and 2.43 eV for the minority spin, which add in squares. In these sums the two spins have 0.19 and 0.28 states per eV and atom, with root-mean-square velocities of 8.00 and 3.14 × 10⁵ m/s. With one relaxation time, the current's spin polarisation is 63%, in favour of the majority spin."]}, "run_times": {"this_property": ["r²SCAN single point with band energies, 9 runs (6 atoms, 1,152 k-points, spin-polarised): from 16 s (bands at 320 k-points) to 23 s (bands at 562 k-points) on 16 vCPUs (AMD EPYC), summing to 3.0 min.", "BoltzTraP2, band interpolation and Boltzmann transport, 3 runs (6 atoms): from 15 s (8 bands, 296 irreducible k-points) to 30 s (9 bands, 2,248 irreducible k-points) on 4 vCPUs (AMD EPYC), summing to 61 s.", "Together these used 51 vCPU-minutes."]}}